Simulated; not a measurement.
{"formula": "Sr3In2Ge3O12", "space_group": "Ia-3d", "property": "elastic stiffness", "method": {"name": "r²SCAN, from the stresses under strains of about 1% with the atoms relaxed, at 0 K", "program": "dft", "known_error": "In our tests of r²SCAN on semiconductors and insulators without moments, the bulk modulus was typically 6% from the measured one (167 crystals), and the shear modulus 4%, mostly too high (57)."}, "notes": ["The constants are the independent ones, in Voigt's notation.", "The first three moduli are a polycrystal's, as Hill's means of Reuss's and Voigt's bounds, and they give the sound speeds and the Debye temperature. The hydrostatic bulk modulus is a single crystal's, in the limit of zero pressure. The minimum conductivity is Cahill's estimate of what vibrations alone would carry in the same solid fully disordered, at high temperature, and isn't the crystal's.", "An elastically stable crystal can still have unstable vibrations.", "The remaining notes are on the crystal's structure and ground state.", "The gap in r²SCAN is typically 20 to 30% too narrow, by our tests."], "values": {"bulk_modulus_GPa": 126, "shear_modulus_GPa": 61.2, "young_modulus_GPa": 158, "poisson_ratio": 0.29, "elastically_stable": true, "elastic_constants_GPa": {"C11": 224, "C12": 77.1, "C44": 54.3}, "density_g_per_cm3": 5.58, "hydrostatic_bulk_modulus_GPa": 126, "bulk_modulus_bounds_GPa": [126, 126], "shear_modulus_bounds_GPa": [60.6, 61.9], "universal_anisotropy_index": 0.11, "bulk_over_shear_modulus": 2.06, "young_moduli_along_x_y_z_GPa": [184, 184, 184], "linear_compressibilities_along_x_y_z_per_TPa": [2.65, 2.65, 2.65], "longitudinal_sound_speed_km_per_s": 6.1, "transverse_sound_speed_km_per_s": 3.31, "mean_sound_speed_km_per_s": 3.69, "debye_temperature_K": 463, "minimum_lattice_thermal_conductivity_W_per_m_K": 1.3}, "structure": {"cell": {"a": 12.9}, "sites": [["Sr", "24c", 0.125, 0, 0.25], ["In", "16a", 0, 0, 0], ["Ge", "24d", 0.375, 0, 0.25], ["O", "96h", 0.0386, 0.0508, 0.656]], "relaxed_in": "r²SCAN", "starting_structure": "a guess, made by putting other elements into another crystal's structure, and relaxing or resizing it with learned potentials"}, "ground_state": {"method": "r²SCAN", "program": "dft", "energy_above_hull_meV_per_atom": 0, "magnetic_order": "none"}, "run_times": {"this_property": ["r²SCAN relaxation in a fixed cell for the elastic constants, 3 runs (80 atoms, 3×3×3 k-mesh): from 28 s (1 step) to 87 s (5 steps) on 16 vCPUs (Intel Xeon), summing to 3.4 min."]}}